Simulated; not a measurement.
{"title": "A molecule breaks one of a surface atom's bonds (the etchant: HF; the proton's relay: none; the surface: amorphous Si₃N₄ with 4.3 F and 4.3 NH per nm²; the site: 2; the bond: to *N (a back bond); the atom's end groups: F₂; the atom's bonds to the solid: 2; the earlier steps: 1 × HF)", "sort": "a molecule breaks one of a surface atom's bonds", "series": [{"series": "A molecule breaks one of a surface atom's bonds (the proton's relay: none; the surface: amorphous Si₃N₄ with 4.3 F and 4.3 NH per nm²; the site: 2; the bond: to *N (a back bond); the atom's end groups: F₂; the atom's bonds to the solid: 2; the earlier steps: 1 × HF)", "what_changes": "the etchant", "here": "HF"}, {"series": "A molecule breaks one of a surface atom's bonds (the etchant: HF; the surface: amorphous Si₃N₄ with 4.3 F and 4.3 NH per nm²; the site: 2; the bond: to *N (a back bond); the atom's end groups: F₂; the atom's bonds to the solid: 2; the earlier steps: 1 × HF)", "what_changes": "the proton's relay", "here": "none"}, {"series": "A molecule breaks one of a surface atom's bonds (the etchant: HF; the proton's relay: none; the atom's end groups: F₂; the atom's bonds to the solid: 2; the earlier steps: 1 × HF; the kind of bond: one to the solid)", "what_changes": "the surface and its site, and where an atom has unlike bonds the one that breaks", "here": "amorphous Si₃N₄ with 4.3 F and 4.3 NH per nm²; site 2; (*N)₂SiF₂; bond to *N (a back bond)"}, {"series": "A molecule breaks one of a surface atom's bonds (the etchant: HF; the proton's relay: none; the surface: amorphous Si₃N₄ with 4.3 F and 4.3 NH per nm²; the site: 2; the atom's end groups at first: F; the kind of bond: one to the solid; the earlier steps' gas: HF)", "what_changes": "the number of earlier steps on that atom, and where an atom has unlike bonds the one that breaks", "here": "1, (*N)₂SiF₂, bond to *N (a back bond)"}], "method": "The structures were to be converged with r²SCAN+rVV10 on a slab, in VASP 6.6.1, after any search for them with a learned potential.", "no_result": "The potential found no product of an earlier step that holds together. ", "run_times": ["search for the lowest product with the learned potential PET-MAD and D3(BJ), 2 runs (97 atoms): 354 to 442 s each on 16 vCPUs (AMD EPYC, Intel Xeon)."]}